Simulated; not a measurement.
{"formula": "Ca4SiSb", "space_group": "P4/mmm", "property": "Bader charges", "method": {"name": "r²SCAN, with Bader's analysis of the density", "program": "our DFT code", "known_error": "In our tests on over 100 crystals, our DFT code's and VASP's mean charges of an element differed by 0.01 e in the median, and by about 0.3 e at most, in perchlorates, where our DFT code's match a calculation with all the electrons."}, "notes": ["A Bader charge is not an oxidation state: in a salt it's usually smaller, and in an alloy it also counts how the atoms share the space.", "Our own script averages the atoms' charges, and gives any maximum of the density on a bond between two like atoms of a non-metal or metalloid to those atoms.", "Electrons between the atoms, as in an electride, count as an atom's unless the density has a maximum there.", "The values leave out spin–orbit coupling."], "values": {"mean_charges_e": {"Ca": 1.32, "Si": -2.92, "Sb": -2.36}, "mean_basin_volumes_Å3": {"Ca": 17.3, "Si": 59.7, "Sb": 63.0}}, "structure": {"cell": {"a": 5.12, "c": 7.312}, "sites": [["Ca", "4i", 0, 0.5, 0.2323], ["Si", "1a", 0, 0, 0], ["Sb", "1d", 0.5, 0.5, 0.5]], "relaxed_in": "r²SCAN", "starting_structure": "a guess, made by putting other elements into a known structure and scaling its cell"}, "ground_state": {"method": "r²SCAN", "program": "our DFT code", "energy_above_hull_meV_per_atom": 22, "magnetic_order": "none"}, "run_times": {"this_property": ["Our DFT code, r²SCAN single point with Bader charges (6 atoms, 490 k-points): 16 s on 4 vCPUs (AMD EPYC)."]}}